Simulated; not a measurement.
{"title": "Ordered monolayers of R–SO₃H (R = octyl) on bare tetragonal SrTiO₃(001), TiO₂-ended", "method": "Plane-wave PAW DFT in VASP 6.6.1, at 0 K with no vibrations. rev-vdW-DF2 relaxed the structures, and r²SCAN+rVV10, optB88-vdW and BEEF-vdW are single points on those. The three vdW-DFs use VASP's recommended PAW datasets at 500 eV, and r²SCAN+rVV10 harder ones at 600 eV. The single points have real-space projectors, a dipole correction and on a metal a finer mesh of k-points than the relaxations. Smearing is Gaussian, of 0.15 eV on a metal and otherwise 0.03, and energies are extrapolated to none. At each density, rigid molecules with extended chains were packed from random starts, the learned potential PET-MAD-S with D3 relaxed and varied the best of those, and DFT relaxed the lowest few. The free molecule is the lowest of up to four conformers, with its chain extended. A second search on the potential began from the lowest arrangements of the heads and their protons that it had found with ethyl tails.", "known_errors": "This kind of calculation missed our marks against measured monolayers, each of which was compared at its measured density, or else at the one with the lowest energy per molecule. For 33 layers the change of work function was off by 0.5 to 0.6 eV (69 to 87%, by the functional), mostly too negative, which is about as poor as guessing one value. Only 8 of those were measured from a clean face, and there rev-vdW-DF2 was off by 0.4 eV (56%). The tilts of 22 were off by 23° (109%), mostly too large. The thicknesses of 13 were off by 18%, and the densities of 18 by 19%, both mostly too small. The energies are unchecked. A second, harder search of 55 random layers found a packing over 0.1 eV lower for 3 of them, by up to 0.3 eV (16%). It moved their changes of work function, which depend strongly on the packing, by about 0.14 eV (12%) on average, and by up to 1.6 eV. Finer k-points moved 16 layers' energies by at most 0.02 eV (0.3% on average). The layer is a perfect crystal with at most three molecules in its cell, on a flat face. So small a cell can space the heads unevenly, which overstates a layer's crowding. A real layer has disordered chains, domains and pinholes, and may rebuild the face, as thiolates do on Cu, Ag and Au by binding adatoms. The search started from the stated form of the head, with acidic protons free to move, so another form may be lower. No barrier to forming the layer, or to its falling apart, was calculated. The energies leave out the entropy that a gas loses on binding, and any solvent, so they don't by themselves say which density forms. ", "face": {"name": "bare tetragonal SrTiO₃(001), TiO₂-ended", "made": "The slab was cut from the bulk crystal, with 5 planes, of which the lowest 2 are held. Its back is bare and relaxed. It keeps the lattice constants of r²SCAN+rVV10, and was relaxed again in each layer's own cell.", "caveat": "This slab is the plain cut of the crystal's low-temperature form, and leaves out any reconstruction of the real face."}, "molecule": {"formula": "C₈H₁₈O₃S", "smiles": "OS(=O)(=O)CCCCCCCC", "R": "octyl"}, "equation": "R–SO₃H → RSO₃* + H*", "notation": "* marks what is on the face, and a negative energy is downhill from the clean face and the gas. The H* is on one of the face's anions. A tilt is from the face's normal, and the thickness runs from the clean face's highest atom to each molecule's highest, both other than H, and is averaged over the cell's molecules. The change of work function is that of the vacuum level over the face, against that under the slab. It leaves out band bending.", "layers": [{"molecules_per_nm²": 4.95, "area_per_molecule_Å²": 20.2, "molecules_in_the_cell": 3, "k_points": "3×2", "energy_of_the_equation_per_molecule_eV": {"rev-vdW-DF2": -2.61, "r²SCAN+rVV10": -2.9, "optB88-vdW": -3.05, "BEEF-vdW": -2.06}, "energy_per_area_in_rev-vdW-DF2_eV_per_nm²": -12.9, "change_of_work_function_eV": {"rev-vdW-DF2": -0.36, "r²SCAN+rVV10": -0.22, "optB88-vdW": -0.35, "BEEF-vdW": -0.25}, "tilt_of_each_tail_degrees": [31, 29, 28], "thickness_Å": 12.1, "gauche_bonds_within_the_cell's_tails": 0, "each_molecule's_bonds_to_the_face_Å": ["O–Ti 1.97", "O–Ti 2.06, O–Ti 2.07", "O–Ti 1.91"], "packings_relaxed_with_the_potential": 480, "DFT's_other_packings_above_it_eV_per_molecule": [0.01, 0.05]}, {"molecules_per_nm²": 3.3, "area_per_molecule_Å²": 30.3, "molecules_in_the_cell": 1, "k_points": "3×3", "energy_of_the_equation_per_molecule_eV": {"rev-vdW-DF2": -3.28, "r²SCAN+rVV10": -3.6, "optB88-vdW": -3.7, "BEEF-vdW": -2.85}, "energy_per_area_in_rev-vdW-DF2_eV_per_nm²": -10.8, "change_of_work_function_eV": {"rev-vdW-DF2": -1.15, "r²SCAN+rVV10": -1.09, "optB88-vdW": -1.15, "BEEF-vdW": -1.06}, "tilt_of_each_tail_degrees": [56], "thickness_Å": 8.7, "gauche_bonds_within_the_cell's_tails": 0, "each_molecule's_bonds_to_the_face_Å": ["O–Ti 2.08, O–Ti 2.11"], "packings_relaxed_with_the_potential": 238, "DFT's_other_packings_above_it_eV_per_molecule": [0.11, 0.13]}, {"molecules_per_nm²": 2.2, "area_per_molecule_Å²": 45.4, "molecules_in_the_cell": 2, "k_points": "2×2", "energy_of_the_equation_per_molecule_eV": {"rev-vdW-DF2": -3.22, "r²SCAN+rVV10": -3.55, "optB88-vdW": -3.62, "BEEF-vdW": -2.78}, "energy_per_area_in_rev-vdW-DF2_eV_per_nm²": -7.1, "change_of_work_function_eV": {"rev-vdW-DF2": -0.08, "r²SCAN+rVV10": -0.01, "optB88-vdW": -0.07, "BEEF-vdW": -0.01}, "tilt_of_each_tail_degrees": [67, 69], "thickness_Å": 6.8, "gauche_bonds_within_the_cell's_tails": 1, "each_molecule's_bonds_to_the_face_Å": ["O–Ti 2.06, O–Ti 2.10", "O–Ti 2.05, O–Ti 2.07"], "packings_relaxed_with_the_potential": 453, "DFT's_other_packings_above_it_eV_per_molecule": [0.01, 0.08]}], "between_the_densities": {"molecules_per_nm²_with_the_lowest_energy_per_molecule": {"rev-vdW-DF2": 3.3, "r²SCAN+rVV10": 3.3, "optB88-vdW": 3.3, "BEEF-vdW": 3.3}, "one_density_is_within_0.05_eV_of_the_lowest_in_every_method": true, "energy_of_each_added_molecule_eV": {"from 2.20 to 3.30 per nm²": {"rev-vdW-DF2": -3.4, "r²SCAN+rVV10": -3.7, "optB88-vdW": -3.9, "BEEF-vdW": -3.0}, "from 3.30 to 4.95 per nm²": {"rev-vdW-DF2": -1.3, "r²SCAN+rVV10": -1.5, "optB88-vdW": -1.7, "BEEF-vdW": -0.5}}, "note": "An added molecule's energy is a small difference between two layers, which magnifies their errors several times."}, "structure_of_one_layer": {"molecules_per_nm²": 4.95, "cell_Å": [[5.502, 0.0, 0.0], [0.0, 11.005, 0.0], [0.0, 0.0, 42.0]], "atoms_Å": ["Ti 2.75 2.67 1.09 held", "Ti 5.50 10.92 1.09 held", "O 1.37 1.44 1.02 held", "O 4.13 4.18 1.00 held", "O 4.11 1.43 1.01 held", "O 1.38 4.19 1.01 held", "Sr 5.50 2.71 2.84 held", "Sr 2.74 10.96 2.84 held", "O 2.76 2.79 2.94 held", "O 5.49 0.02 2.94 held", "Ti 5.48 11.00 4.95", "Ti 2.76 2.73 4.91", "O 4.07 4.19 4.88", "O 1.43 1.33 4.93", "O 1.33 4.09 5.00", "O 4.19 1.44 4.82", "Sr 2.76 10.98 6.85", "Sr 5.47 2.76 6.80", "O -0.14 0.06 6.89", "O 2.92 2.63 6.88", "Ti 2.56 2.74 8.76", "Ti 5.58 10.93 8.89", "O 1.15 1.48 8.66", "O 4.33 3.73 8.97", "O 3.74 1.02 9.03", "O 1.51 4.21 8.40", "Ti 2.75 8.17 1.09 held", "Ti 5.50 5.42 1.09 held", "O 1.37 6.94 1.02 held", "O 4.13 9.68 1.00 held", "O 4.11 6.93 1.01 held", "O 1.38 9.69 1.01 held", "Sr 5.50 8.21 2.84 held", "Sr 2.74 5.46 2.84 held", "O 2.76 8.29 2.94 held", "O 5.49 5.52 2.94 held", "Ti 5.49 5.51 4.92", "Ti 2.77 8.25 4.97", "O 4.06 9.69 4.90", "O 1.42 6.82 4.93", "O 1.32 9.58 4.98", "O 4.18 6.94 4.85", "Sr 2.78 5.58 6.79", "Sr 5.53 8.28 6.85", "O -0.18 5.55 6.90", "O 2.84 8.18 6.89", "Ti 2.80 8.37 8.98", "Ti 5.67 5.56 8.79", "O 1.26 6.95 8.70", "O 4.25 9.42 8.76", "O 3.93 6.56 9.04", "O 1.47 9.72 8.69", "O 5.58 0.07 10.85", "S 4.84 1.05 11.77", "O 5.04 2.43 11.33", "O 3.45 0.64 11.90", "C 5.71 0.94 13.33", "C 5.35 -0.17 14.30", "C 6.31 -0.02 15.49", "C 6.25 -1.11 16.55", "C 7.30 -0.88 17.64", "C 7.33 -1.93 18.75", "C 8.41 -1.66 19.79", "C 8.43 -2.68 20.93", "H 6.77 0.88 13.03", "H 5.52 1.93 13.79", "H 5.49 -1.15 13.83", "H 4.30 -0.08 14.62", "H 6.15 0.96 15.98", "H 7.34 0.00 15.08", "H 6.42 -2.10 16.07", "H 5.24 -1.15 17.01", "H 7.15 0.12 18.09", "H 8.30 -0.84 17.15", "H 6.34 -1.97 19.25", "H 7.48 -2.94 18.30", "H 9.40 -1.65 19.28", "H 8.27 -0.65 20.20", "H 9.23 -2.46 21.66", "H 7.47 -2.68 21.47", "H 8.60 -3.70 20.55", "O 0.58 5.04 10.74", "S 1.85 4.48 11.31", "O 2.16 3.13 10.75", "O 2.99 5.37 11.17", "C 1.52 4.27 13.03", "C 2.67 3.57 13.76", "C 2.43 3.55 15.27", "C 3.52 2.78 16.01", "C 3.33 2.78 17.53", "C 4.41 2.00 18.28", "C 4.23 2.03 19.80", "C 5.34 1.28 20.54", "H 1.34 5.30 13.38", "H 0.57 3.71 13.07", "H 3.61 4.10 13.53", "H 2.78 2.55 13.37", "H 1.45 3.09 15.48", "H 2.38 4.59 15.65", "H 4.51 3.22 15.77", "H 3.54 1.74 15.64", "H 2.33 2.34 17.77", "H 3.30 3.82 17.90", "H 4.42 0.95 17.93", "H 5.40 2.42 18.02", "H 4.19 3.08 20.14", "H 3.25 1.59 20.05", "H 5.19 1.30 21.63", "H 5.39 0.23 20.23", "H 6.32 1.74 20.33", "O 1.19 7.32 12.50", "S 2.29 8.25 12.37", "O 2.70 8.37 10.88", "O 2.08 9.56 12.94", "C 3.74 7.57 13.15", "C 3.53 7.45 14.66", "C 4.65 6.66 15.34", "C 4.48 6.59 16.86", "C 5.60 5.81 17.55", "C 5.46 5.77 19.07", "C 6.59 5.00 19.76", "C 6.45 4.96 21.28", "H 3.93 6.60 12.68", "H 4.58 8.23 12.89", "H 2.56 6.95 14.86", "H 3.46 8.46 15.10", "H 5.62 7.12 15.09", "H 4.68 5.64 14.92", "H 3.50 6.12 17.10", "H 4.44 7.61 17.27", "H 6.57 6.25 17.28", "H 5.62 4.77 17.16", "H 5.44 6.81 19.47", "H 4.49 5.32 19.35", "H 6.62 3.97 19.36", "H 7.56 5.46 19.49", "H 7.29 4.40 21.75", "H 6.45 5.97 21.71", "H 5.52 4.46 21.58", "H 4.69 3.31 9.80", "H 3.28 0.56 9.78", "H 3.49 6.09 9.82"]}, "run_times": ["rev-vdW-DF2 relaxation of a molecule in VASP, with the learned potential PET-MAD-S choosing the steps, 2 runs (30 atoms): 287 to 395 s each on 32 vCPUs (AMD EPYC).", "single points of a molecule in VASP, in rev-vdW-DF2, optB88-vdW, BEEF-vdW (30 atoms): 355 s on 32 vCPUs (AMD EPYC).", "single points of a molecule in VASP, in r²SCAN+rVV10 (30 atoms): 346 s on 32 vCPUs (AMD EPYC).", "search over packings with the learned potential PET-MAD-S and D3, 12 runs (88 to 142 atoms): 925 to 1,770 s each on 32 vCPUs (AMD EPYC, Intel Xeon).", "rev-vdW-DF2 relaxation in VASP, with the learned potential PET-MAD-S choosing the steps, 13 runs (52 to 142 atoms): 271 to 5,258 s each on 32 vCPUs (AMD EPYC, Intel Xeon).", "single points in VASP, in rev-vdW-DF2, optB88-vdW, BEEF-vdW, 5 runs (52 to 142 atoms): 268 to 2,214 s each on 32 vCPUs (AMD EPYC, Intel Xeon).", "single points in VASP, in r²SCAN+rVV10, 6 runs (26 to 142 atoms): 439 to 3,014 s each on 32 vCPUs (AMD EPYC).", "single points in VASP, in rev-vdW-DF2, with spin, 3 runs (56 to 142 atoms): 343 to 2,321 s each on 32 vCPUs (AMD EPYC, Intel Xeon).", "search over packings with the learned potential PET-MAD-S and D3, 6 runs (38 to 56 atoms): 236 to 403 s each on 16 vCPUs (AMD EPYC, Intel Xeon).", "rev-vdW-DF2 relaxation in VASP, with the learned potential PET-MAD-S choosing the steps, 2 runs (26 atoms): 389 to 596 s each on 16 vCPUs (AMD EPYC).", "single points in VASP, in rev-vdW-DF2, optB88-vdW, BEEF-vdW (26 atoms): 370 s on 16 vCPUs (AMD EPYC)."]}